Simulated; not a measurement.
{"material": "F-43m AlP(110) on Fm-3m PbS(100)", "family": "junctions of semiconductors and insulators", "design": {"substrate": "PbS", "film": "AlP", "fit": 1}, "method": "One abrupt interface between two stoichiometric slabs in vacuum, at 0 K, with the film strained to the substrate. Indices are on the axes of each space group's standard setting. Each crystal was relaxed beforehand in r²SCAN+rVV10 in VASP. The learned potential PET-MAD ranked its faces and endings, and with D3 chose the arrangement, and but for magnetic metals and some other magnets set the film's thinning and inner displacements and each slab's far face, which DFT holds as they are. r²SCAN+rVV10 in our DFT code (PAW, 480 eV, dipole correction) relaxed up to 6 Å on each side of the interface, and the same atoms of each slab alone, for up to three pairs of endings. The values are those of the pair with the highest work of separation less the cost of its two cuts, which is the potential's less what the bare slabs gain in DFT. Band edges are those of the unstrained bulk crystals in HSE06, plus any spin–orbit shift, lined up by the atoms' potentials in each slab's middle, and followed to the interface along any field there. The spin–orbit shifts of PbS are HSE06's own, on that build. They're how far the whole zone's edges move, against the mean potential, when the coupling is turned on.", "check_against_measurements": {"summary": "The valence offsets were compared with published measurements on 103 pairs, whatever face was measured, and the conduction offsets on 40, many of them derived from measured gaps. They were 0.91 and 0.93 eV off (root mean square). Half of the valence offsets were within 0.38 eV, but 19 missed by over 1 eV, and the worst by 3.9 eV. Sorted afterwards, those with a face that is said to be made neutral by a partly filled plane, or with a warning of a field, did no better than predicting no change, and those with a gap of over 6 eV were about 1.2 eV off. The work and the dipole are unchecked. About a fifth of the library was added after this comparison: most of its magnets, ordered alloys and semimetals, every crystal of over 24 atoms, and those with Pr, Nd or a noble gas.", "properties": {"valence offset": {"bar": "missed, with a mean error in a change of 0.92 eV, against a bar of 0.35 and 1.76 for predicting no change", "least_change_taken_as_resolved": "0.95 eV"}, "conduction offset": {"bar": "missed, with a mean error in a change of 0.70 eV, against a bar of 0.35 and 1.42 for predicting no change", "least_change_taken_as_resolved": "0.95 eV"}}}, "known_limit": "Our DFT code often warns that a k-mesh, which is shifted off Γ, lacks the crystal's symmetry. For 107 bulk crystals with that warning, the HSE06 gaps were within 0.1 eV of VASP's. Its effect on the slabs is untested.", "warnings": ["Nothing tests how far the two crystals would react in time, or whether this interface could be grown. Other faces, endings or oxygen contents can give very different values."], "caution": "Some of these results are doubtful; see the notes after them.", "substrate": {"formula": "PbS", "space_group": "Fm-3m", "lattice_lengths_A": [5.944, 5.944, 5.944], "face": "(100)", "cells_in_the_ending": 1, "outer_planes_before_relaxing": "PbS, PbS at 3.0 Å", "on_the_relaxed_bare_face": "each element's outermost atom lies at a depth of 0.0 Å for Pb and 0.0 Å for S", "hse06_gap_eV": 0.3, "r2scan_rvv10_gap_without_spin_orbit_coupling_eV": 0.59, "spin_orbit_coupling_included": true, "bare_ionisation_energy_eV": 4.4, "bare_electron_affinity_eV": 4.1}, "film": {"formula": "AlP", "space_group": "F-43m", "lattice_lengths_A": [5.464, 5.464, 5.464], "face": "(110)", "cells_in_the_ending": 1, "outer_planes_before_relaxing": "AlP, AlP at 1.9 Å", "on_the_relaxed_bare_face": "each element's outermost atom lies at a depth of 0.0 Å for P and 0.6 Å for Al", "note": "The lattice lengths are the unstrained crystal's, and the bare levels the strained film's.", "hse06_gap_eV": 2.27, "r2scan_rvv10_gap_without_spin_orbit_coupling_eV": 1.86, "spin_orbit_coupling_included": false, "bare_ionisation_energy_eV": 6.3, "bare_electron_affinity_eV": 4.04}, "fit": "5 cells of AlP(110) on 6 of PbS(100), with [1-11] along [01-3], in 106.0 Å² and 196 atoms; the film is strained by +3.2% and −2.7% in the plane and −0.6% along its normal", "values": {"valence_offset_eV": -0.56, "conduction_offset_eV": 1.4, "work_of_separation_J_per_m2": 0.66, "shortest_distance_across_A": 2.27, "interface_dipole_eV": 1.34, "alignment": "straddling (type I), with the lower conduction edge in PbS and the higher valence edge in PbS"}, "standard_errors": {}, "definitions": {"valence_offset_eV": "The film's valence edge less the substrate's.", "conduction_offset_eV": "The film's conduction edge less the substrate's.", "work_of_separation_J_per_m2": "The energy to part the interface into two relaxed slabs, with the film still strained.", "shortest_distance_across_A": "The shortest distance between an atom of the substrate and one of the film.", "interface_dipole_eV": "How far joining raises the film's levels against the substrate's, from where a common vacuum level puts them."}, "search": ["the learned potential PET-MAD, with D3's dispersion, relaxed 32 placings, and has a work of separation of 0.63 J/m² for this one", "PbS ends, before relaxing and in one cell of its face, in PbS, PbS at 3.0 Å", "AlP ends, before relaxing and in one cell of its face, in AlP, AlP at 1.9 Å"], "other_endings": [], "bonding": "shortest distance across 2.27 Å (Al–S, the film's atom first); contacts within 1.17 times their covalent radii and 0.7 Å of both atoms' shortest: Al–S 3.8 per nm² at 2.27–2.37 Å, P–Pb 3.8 per nm² at 2.73–2.81 Å", "structure": {"cell_A": [[4.203, 8.407, 0.0], [-8.407, 8.407, 0.0], [0.0, 0.0, 56.0]], "symbols": "Pb S Pb S Pb S Pb S Pb S Pb S Pb S Pb S Pb S Pb S Pb S Pb S Pb S Pb S Pb S Pb S Pb S Pb S Pb S Pb S Pb S Pb S Pb S Pb S Pb S Pb S Pb S Pb S Pb S Pb S Pb S Pb S Pb S Pb S Pb S Pb S Pb S Pb S Pb S Pb S Pb S Pb S Pb S Pb S Pb S Pb S Pb S Pb S Al P Al P Al P Al P Al P Al P Al P Al P Al P Al P Al P Al P Al P Al P Al P Al P Al P Al P Al P Al P Al P Al P Al P Al P Al P Al P Al P Al P Al P Al P Al P Al P Al P Al P Al P Al P Al P Al P Al P Al P Al P Al P Al P Al P Al P Al P Al P Al P Al P Al P", "substrate_atoms": 96, "positions_from_the_learned_potential_A": [[-2.1, 6.31, 7.34], [-4.2, 4.21, 7.38], [-4.2, 4.2, 10.16], [-2.1, 6.3, 10.11], [-2.1, 6.3, 13.27], [-4.2, 4.2, 13.27], [-4.2, 4.2, 16.24], [-2.1, 6.3, 16.24], [-2.1, 6.3, 19.21], [-4.2, 4.2, 19.21], [-4.2, 4.2, 22.18], [-2.1, 6.3, 22.18], [-2.22, 6.26, 25.05], [-4.21, 4.29, 25.06], [-0.94, 12.24, 28.58], [-3.93, 6.53, 29.24], [-2.1, 10.51, 7.34], [-4.2, 8.41, 7.38], [-4.2, 8.4, 10.16], [-2.1, 10.51, 10.11], [-2.1, 10.51, 13.27], [-4.2, 8.41, 13.27], [-4.2, 8.41, 16.24], [-2.1, 10.51, 16.24], [-2.1, 10.51, 19.21], [-4.2, 8.41, 19.21], [-4.2, 8.41, 22.18], [-2.1, 10.51, 22.18], [-2.19, 10.38, 25.25], [-4.16, 8.35, 25.02], [-4.69, 9.0, 28.78], [-2.28, 9.9, 28.02], [-6.3, 6.31, 7.34], [-4.2, 12.62, 7.38], [-4.2, 12.61, 10.16], [-6.3, 6.3, 10.11], [-6.3, 6.3, 13.27], [-4.2, 12.61, 13.27], [-4.2, 12.61, 16.24], [-6.3, 6.3, 16.24], [-2.1, 14.71, 19.21], [-4.2, 12.61, 19.21], [-4.2, 12.61, 22.18], [-6.3, 6.3, 22.18], [-2.08, 14.66, 25.02], [-4.12, 12.66, 25.06], [-5.13, 12.37, 27.87], [-3.24, 13.58, 29.32], [-6.3, 10.51, 7.34], [-8.4, 8.41, 7.38], [-8.4, 8.4, 10.16], [-6.3, 10.51, 10.11], [-6.3, 10.51, 13.27], [0.0, 0.0, 13.27], [-0.0, 0.0, 16.24], [-6.3, 10.51, 16.24], [-6.3, 10.51, 19.21], [-0.0, 0.0, 19.21], [-0.0, 0.0, 22.18], [-6.3, 10.51, 22.18], [-6.41, 10.5, 25.0], [0.0, 0.12, 25.04], [-4.06, 16.56, 28.52], [1.04, 3.06, 29.32], [2.11, 6.31, 7.34], [0.01, 4.21, 7.38], [0.0, 4.2, 10.16], [2.11, 6.3, 10.11], [2.1, 6.3, 13.27], [-0.0, 4.2, 13.27], [-0.0, 4.2, 16.24], [2.1, 6.3, 16.24], [2.1, 6.3, 19.21], [-0.0, 4.2, 19.21], [-0.0, 4.2, 22.18], [2.1, 6.3, 22.18], [2.1, 6.34, 25.11], [0.07, 4.16, 25.07], [-1.32, 4.1, 28.87], [2.29, 6.42, 27.82], [-2.1, 2.1, 7.34], [0.01, 8.41, 7.38], [0.0, 8.4, 10.16], [-2.1, 2.1, 10.11], [-2.1, 2.1, 13.27], [-0.0, 8.41, 13.27], [-0.0, 8.41, 16.24], [-2.1, 2.1, 16.24], [2.1, 10.51, 19.21], [-0.0, 8.41, 19.21], [-0.0, 8.41, 22.18], [2.1, 10.51, 22.18], [-2.06, 2.13, 25.04], [0.08, 8.44, 25.38], [-0.02, 8.08, 28.22], [1.97, 9.82, 29.2], [-3.6, 8.62, 48.04], [-1.41, 8.43, 48.66], [-0.84, 7.31, 46.66], [-4.41, 10.23, 46.57], [-3.78, 8.98, 44.65], [-1.46, 8.53, 44.68], [-0.85, 7.3, 42.75], [-4.41, 10.23, 42.75], [-3.79, 8.98, 40.83], [-1.47, 8.55, 40.83], [-0.85, 7.3, 38.91], [-4.41, 10.23, 38.91], [-3.79, 8.98, 36.99], [-1.47, 8.55, 36.99], [-0.85, 7.31, 35.1], [-4.39, 10.23, 35.08], [-3.83, 9.04, 33.11], [-1.5, 8.59, 33.17], [-0.59, 6.96, 31.8], [-4.45, 10.3, 31.2], [2.29, 5.26, 48.04], [-3.93, 13.48, 48.66], [-3.37, 12.35, 46.66], [1.47, 6.87, 46.57], [2.11, 5.61, 44.65], [-3.98, 13.58, 44.68], [-3.37, 12.35, 42.75], [1.47, 6.87, 42.75], [2.1, 5.62, 40.83], [-3.99, 13.59, 40.83], [-3.37, 12.35, 38.91], [1.47, 6.87, 38.91], [2.1, 5.62, 36.99], [-3.99, 13.59, 36.99], [-3.37, 12.35, 35.07], [1.47, 6.86, 35.08], [2.09, 5.65, 33.11], [-4.01, 13.59, 33.15], [-3.26, 12.36, 31.28], [1.53, 6.77, 31.11], [-0.24, 10.3, 48.04], [1.96, 10.11, 48.66], [2.52, 8.99, 46.66], [-1.05, 11.92, 46.57], [-0.42, 10.66, 44.65], [1.91, 10.21, 44.68], [2.52, 8.98, 42.75], [-1.05, 11.91, 42.75], [-0.43, 10.67, 40.83], [1.89, 10.23, 40.83], [2.52, 8.98, 38.91], [-1.05, 11.91, 38.91], [-0.43, 10.67, 36.99], [1.89, 10.23, 36.99], [2.53, 8.95, 35.1], [-1.05, 11.92, 35.06], [-0.38, 10.67, 33.15], [1.9, 10.19, 33.2], [2.47, 8.89, 31.33], [-0.97, 11.97, 31.3], [-2.76, 15.34, 48.04], [-4.77, 6.75, 48.66], [-4.21, 5.63, 46.66], [-7.77, 8.55, 46.57], [-7.14, 7.29, 44.65], [-4.82, 6.85, 44.68], [-4.21, 5.62, 42.75], [-7.77, 8.55, 42.75], [-7.15, 7.3, 40.83], [-4.83, 6.87, 40.83], [-4.21, 5.62, 38.91], [-7.77, 8.55, 38.91], [-7.15, 7.3, 36.99], [-4.83, 6.87, 36.99], [-4.22, 5.64, 35.06], [-7.76, 8.54, 35.06], [-7.17, 7.28, 33.12], [-4.84, 6.93, 33.15], [-4.08, 5.66, 31.32], [-7.83, 8.53, 31.26], [-1.08, 3.57, 48.04], [1.12, 3.39, 48.66], [-6.73, 10.67, 46.66], [-1.89, 5.19, 46.57], [-1.26, 3.93, 44.65], [1.07, 3.49, 44.68], [-6.73, 10.67, 42.75], [-1.89, 5.19, 42.75], [-1.27, 3.94, 40.83], [1.05, 3.51, 40.83], [-6.73, 10.67, 38.91], [-1.89, 5.19, 38.91], [-1.27, 3.94, 36.99], [1.05, 3.51, 36.99], [-6.71, 10.65, 35.1], [-1.9, 5.2, 35.09], [-1.22, 3.85, 33.27], [1.08, 3.51, 33.23], [-6.79, 10.63, 31.34], [-1.82, 5.06, 31.38]], "relaxed_positions_A": [[-2.1, 6.31, 7.34], [-4.2, 4.21, 7.38], [-4.2, 4.2, 10.16], [-2.1, 6.3, 10.11], [-2.1, 6.3, 13.27], [-4.2, 4.2, 13.27], [-4.2, 4.2, 16.24], [-2.1, 6.3, 16.24], [-2.1, 6.3, 19.21], [-4.2, 4.2, 19.21], [-4.2, 4.2, 22.18], [-2.1, 6.3, 22.18], [-2.21, 6.25, 25.06], [-4.19, 4.27, 25.06], [-0.93, 12.22, 28.54], [-3.89, 6.51, 29.2], [-2.1, 10.51, 7.34], [-4.2, 8.41, 7.38], [-4.2, 8.4, 10.16], [-2.1, 10.51, 10.11], [-2.1, 10.51, 13.27], [-4.2, 8.41, 13.27], [-4.2, 8.41, 16.24], [-2.1, 10.51, 16.24], [-2.1, 10.51, 19.21], [-4.2, 8.41, 19.21], [-4.2, 8.41, 22.18], [-2.1, 10.51, 22.18], [-2.19, 10.39, 25.24], [-4.19, 8.38, 25.03], [-4.71, 8.98, 28.77], [-2.3, 9.89, 28.0], [-6.3, 6.31, 7.34], [-4.2, 12.62, 7.38], [-4.2, 12.61, 10.16], [-6.3, 6.3, 10.11], [-6.3, 6.3, 13.27], [-4.2, 12.61, 13.27], [-4.2, 12.61, 16.24], [-6.3, 6.3, 16.24], [-2.1, 14.71, 19.21], [-4.2, 12.61, 19.21], [-4.2, 12.61, 22.18], [-6.3, 6.3, 22.18], [-2.09, 14.67, 25.04], [-4.11, 12.66, 25.06], [-5.12, 12.39, 27.85], [-3.21, 13.59, 29.29], [-6.3, 10.51, 7.34], [-8.4, 8.41, 7.38], [-8.4, 8.4, 10.16], [-6.3, 10.51, 10.11], [-6.3, 10.51, 13.27], [0.0, 0.0, 13.27], [0.0, 0.0, 16.24], [-6.3, 10.51, 16.24], [-6.3, 10.51, 19.21], [0.0, 0.0, 19.21], [0.0, 0.0, 22.18], [-6.3, 10.51, 22.18], [-6.4, 10.48, 25.01], [0.02, 0.1, 25.04], [-4.05, 16.59, 28.48], [1.02, 3.0, 29.26], [2.11, 6.31, 7.34], [0.01, 4.21, 7.38], [0.0, 4.2, 10.16], [2.11, 6.3, 10.11], [2.1, 6.3, 13.27], [0.0, 4.2, 13.27], [0.0, 4.2, 16.24], [2.1, 6.3, 16.24], [2.1, 6.3, 19.21], [0.0, 4.2, 19.21], [0.0, 4.2, 22.18], [2.1, 6.3, 22.18], [2.09, 6.35, 25.11], [0.04, 4.19, 25.08], [-1.34, 4.1, 28.85], [2.27, 6.43, 27.84], [-2.1, 2.1, 7.34], [0.01, 8.41, 7.38], [0.0, 8.4, 10.16], [-2.1, 2.1, 10.11], [-2.1, 2.1, 13.27], [0.0, 8.41, 13.27], [0.0, 8.41, 16.24], [-2.1, 2.1, 16.24], [2.1, 10.51, 19.21], [0.0, 8.41, 19.21], [0.0, 8.41, 22.18], [2.1, 10.51, 22.18], [-2.06, 2.14, 25.06], [0.09, 8.45, 25.37], [-0.04, 8.05, 28.21], [1.94, 9.82, 29.17], [-3.6, 8.62, 48.05], [-1.4, 8.43, 48.67], [-0.84, 7.31, 46.67], [-4.41, 10.23, 46.58], [-3.78, 8.97, 44.66], [-1.46, 8.53, 44.69], [-0.84, 7.3, 42.76], [-4.41, 10.23, 42.76], [-3.79, 8.98, 40.84], [-1.47, 8.55, 40.84], [-0.84, 7.3, 38.92], [-4.41, 10.23, 38.92], [-3.79, 8.98, 37.0], [-1.47, 8.55, 37.0], [-0.85, 7.31, 35.1], [-4.39, 10.23, 35.08], [-3.84, 9.04, 33.1], [-1.51, 8.59, 33.16], [-0.61, 6.97, 31.77], [-4.45, 10.3, 31.19], [2.29, 5.26, 48.05], [-3.93, 13.48, 48.67], [-3.37, 12.35, 46.67], [1.47, 6.87, 46.58], [2.11, 5.61, 44.66], [-3.98, 13.58, 44.69], [-3.37, 12.35, 42.76], [1.48, 6.87, 42.76], [2.1, 5.62, 40.84], [-3.99, 13.59, 40.84], [-3.37, 12.35, 38.92], [1.48, 6.87, 38.92], [2.1, 5.62, 37.0], [-3.99, 13.59, 37.0], [-3.37, 12.36, 35.07], [1.47, 6.85, 35.08], [2.08, 5.64, 33.11], [-4.01, 13.58, 33.14], [-3.26, 12.37, 31.25], [1.53, 6.77, 31.11], [-0.24, 10.3, 48.05], [1.96, 10.11, 48.67], [2.52, 8.99, 46.67], [-1.05, 11.92, 46.58], [-0.42, 10.66, 44.66], [1.91, 10.21, 44.69], [2.52, 8.98, 42.76], [-1.05, 11.91, 42.76], [-0.42, 10.67, 40.84], [1.9, 10.23, 40.84], [2.52, 8.98, 38.92], [-1.05, 11.91, 38.92], [-0.42, 10.67, 37.0], [1.9, 10.23, 37.0], [2.53, 8.95, 35.1], [-1.05, 11.92, 35.07], [-0.38, 10.68, 33.15], [1.89, 10.19, 33.19], [2.46, 8.9, 31.3], [-0.96, 11.96, 31.28], [-2.76, 15.34, 48.05], [-4.77, 6.75, 48.67], [-4.21, 5.63, 46.67], [-7.77, 8.55, 46.58], [-7.14, 7.29, 44.66], [-4.82, 6.85, 44.69], [-4.21, 5.62, 42.76], [-7.77, 8.55, 42.76], [-7.15, 7.3, 40.84], [-4.83, 6.87, 40.84], [-4.21, 5.62, 38.92], [-7.77, 8.55, 38.92], [-7.15, 7.3, 37.0], [-4.83, 6.87, 37.0], [-4.22, 5.64, 35.06], [-7.76, 8.53, 35.07], [-7.18, 7.28, 33.11], [-4.84, 6.92, 33.13], [-4.09, 5.66, 31.3], [-7.83, 8.53, 31.23], [-1.08, 3.57, 48.05], [1.12, 3.39, 48.67], [-6.73, 10.67, 46.67], [-1.89, 5.19, 46.58], [-1.26, 3.93, 44.66], [1.07, 3.49, 44.69], [-6.73, 10.67, 42.76], [-1.89, 5.19, 42.76], [-1.27, 3.94, 40.84], [1.05, 3.51, 40.84], [-6.73, 10.67, 38.92], [-1.89, 5.19, 38.92], [-1.27, 3.94, 37.0], [1.05, 3.51, 37.0], [-6.71, 10.65, 35.1], [-1.9, 5.2, 35.1], [-1.22, 3.85, 33.27], [1.08, 3.51, 33.21], [-6.79, 10.63, 31.31], [-1.82, 5.05, 31.37]], "largest_force_eV_per_A": 0.036}, "notes_on_the_results": {"warnings": ["Spin–orbit coupling may close or invert PbS's gap, so its edges may be out by a few tenths of an eV.", "The joined cell has rearranged, moving an atom of S in PbS by 2.1 Å, and another search could end elsewhere.", "The comparison with measurements had no search of the whole zone, and took every spin–orbit shift from r²SCAN, so it doesn't test how the edges of PbS are found here."]}, "run_times": ["structure search with the learned potential PET-MAD and D3 (196 atoms): 476 s on 16 vCPUs (AMD EPYC).", "r²SCAN+rVV10 potentials and edges of a bulk crystal in our DFT code, 2 runs (2 atoms): 5 to 12 s each on 16 vCPUs (AMD EPYC).", "HSE06 band edges of a bulk crystal in our DFT code, 2 runs (2 atoms): 4 to 8 s each on 16 vCPUs (AMD EPYC).", "r²SCAN+rVV10 relaxation of a slab in our DFT code, 3 runs (96 to 196 atoms): 29 to 398 s each on 16 vCPUs (AMD EPYC).", "r²SCAN+rVV10 single point of a slab in our DFT code, 3 runs (96 to 196 atoms): 48 to 250 s each on 16 vCPUs (AMD EPYC).", "HSE06 band edges of PbS, at listed points and over the zone, in our DFT code (2 atoms): 9 s on 16 vCPUs (AMD EPYC).", "HSE06 band edges of PbS over the zone, without and with spin–orbit coupling, each started from r²SCAN, in our DFT code (2 atoms): 54 s on 16 vCPUs (Intel Xeon).", "HSE06 band edges of AlP, at listed points and over the zone, in our DFT code (2 atoms): 7 s on 16 vCPUs (Intel Xeon)."]}